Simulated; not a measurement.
{"property": "ideal tensile strength", "host": "NbN", "host_structure": "rock-salt", "load": "tension along [1 0 0]", "hydrostatic_pressure_GPa": 8, "series": ["The ideal strength of rock-salt NbN in tension along [1 0 0], by pressure"], "definition": "The crystal is stretched along [1 0 0], which is z, with its atoms and the other five stresses relaxed. The x axis is along [0 1 0]. The pressure, which is negative in tension, is applied first and kept. Strains are from that state, and stresses are beyond it. The ideal strength is the first peak of the true stress against the engineering strain, along a path that keeps the cell's periodicity and the symmetry that the load leaves. It is an upper bound for a crystal with no defects, and real ones usually fail far below it.", "method": "r²SCAN, PBEsol and RPBE each relaxed the crystal and followed its own path, in VASP 6.6.1 (a patched build), in a cell of 2 atoms with 6,859 k-points and Methfessel–Paxton smearing of 0.2 eV. All values are from plane waves to 600 eV and the PAW datasets Nb_sv_GW and N_GW_new. Stresses were corrected for the basis's Pulay stress. An optimiser of ours relaxed whatever the load's symmetry leaves free, until what was left should change the stress by about 1% or 0.02 GPa, though a point, even the peak, can be some 6% high where the crystal is about to give way. The highest point was then nudged, within that symmetry, and relaxed again more tightly. A fall of under 2% or 0.12 GPa isn't counted as a peak. The peak is the highest calculated point, so its strain can be off by half a step, and its stress can be about 2% low. The runs had no spin, and at the highest stress a start from parallel moments found no lower state. There is no spin–orbit coupling, zero-point motion or temperature.", "known_errors": "Values of this sort haven't been checked against measurements. In a sample of cases, a finer k-mesh with less smearing moved most peaks by under 1%, but several metals' by up to 7%. Where a curve pauses, the mesh can also decide whether that pause counts as the first peak, and so change the value severalfold. Single points in a second code, our DFT code, on the same structures gave most peak stresses within 2%, and all over 1 GPa within 6%. A metal's first slope is less certain than its peak. ", "doubts": ["Some of these results are doubtful; see the notes after them."], "peak_stress_GPa": {"r2SCAN": 36.0, "PBEsol": 37.7, "RPBE": 31.1}, "agreement": "The methods span 6.6 GPa, or 19% of their mean size.", "strain_at_the_peak_percent": {"r2SCAN": 12.5, "PBEsol": 12.5, "RPBE": 12.5}, "how_the_path_ends": {"r2SCAN, PBEsol and RPBE": "The stress passes through a smooth peak."}, "earlier_instability": "Whether a distortion that the path forbids sets in earlier wasn't tested.", "unstrained_crystal": {"space_group": "Fm-3m (225)", "conventional_cell_to_which_the_indices_refer": {"r2SCAN": {"a_ang": 4.377}, "PBEsol": {"a_ang": 4.347}, "RPBE": {"a_ang": 4.404}}, "structure_r2SCAN": {"cell_ang": [[2.188, 2.188, 0.0], [0.0, 2.188, 2.188], [2.188, 0.0, 2.188]], "atoms_ang": ["Nb 0.000 0.000 0.000", "N 2.188 2.188 2.188"]}}, "path_r2SCAN": {"columns": ["strain_percent", "stress_GPa", "enthalpy_meV_per_atom", "volume_change_percent", "strain_along_x_percent", "strain_along_y_percent", "the_Nb–N_bond_that_stretches_most_ang"], "rows": ["0.0 | 0.04 | 0.0 | 0.0 | 0.0 | 0.0 | 2.188", "1.0 | 6.79 | 2.3 | 0.7 | -0.2 | -0.2 | 2.21", "2.5 | 15.1 | 13.1 | 1.6 | -0.4 | -0.4 | 2.243", "5.0 | 25.3 | 46.3 | 3.3 | -0.8 | -0.8 | 2.298", "7.5 | 31.0 | 91.9 | 4.8 | -1.3 | -1.3 | 2.353", "10.0 | 34.7 | 144.3 | 6.4 | -1.7 | -1.7 | 2.407", "12.5 | 36.0 | 200.3 | 7.9 | -2.0 | -2.0 | 2.462", "15.0 | 35.8 | 256.6 | 9.5 | -2.4 | -2.4 | 2.517", "17.5 | 34.9 | 311.6 | 11.1 | -2.8 | -2.8 | 2.571"]}, "path_PBEsol_strain_percent_and_stress_GPa": "0.0 0.0; 1.0 7.21; 2.5 15.9; 5.0 26.5; 7.5 32.6; 10.0 36.2; 12.5 37.7; 15.0 37.5; 17.5 36.9", "path_RPBE_strain_percent_and_stress_GPa": "0.0 0.0; 1.0 6.15; 2.5 13.6; 5.0 22.4; 7.5 27.3; 10.0 30.1; 12.5 31.1; 15.0 30.7; 17.5 30.2", "at_the_highest_stress_r2SCAN": {"space_group": "I4/mmm (139)", "stresses_xx_yy_zz_yz_xz_xy_GPa_tension_positive": [-0.02, -0.02, 36.0, 0.0, 0.0, 0.0], "bonds_in_the_cell_with_their_lengths_unstrained_and_here_ang": ["2 Nb–N: 2.19 to 2.46", "4 Nb–N: 2.19 to 2.14"], "structure": {"cell_ang": [[2.144, 2.144, 0.0], [0.0, 2.144, 2.462], [2.144, 0.0, 2.462]], "atoms_ang": ["Nb 0.000 0.000 0.000", "N 2.144 2.144 2.462"]}}, "notes_on_the_results": {"doubts": ["In r²SCAN this structure is unstable, or nearly so, even with no load: its lowest phonon is 10.63i THz at q = (1, 0, 0), and its stiffness's least eigenvalue 65 GPa. So the values are those of a crystal that may distort only as far as its cell and symmetry allow."]}, "run_times": ["r²SCAN relaxation of the crystal, in VASP, 2 runs (2 atoms): 108 to 236 s each on 16 vCPUs (AMD EPYC).", "r²SCAN relaxations along the path, in VASP (2 atoms): 724 s on 16 vCPUs (Intel Xeon).", "r²SCAN single point at the peak, and a trial of moments, in VASP (2 atoms): 124 s on 16 vCPUs (AMD EPYC).", "r²SCAN phonons and stiffness of the unstrained crystal, in VASP (32 atoms): 1,717 s on 32 vCPUs (AMD EPYC).", "PBEsol relaxation of the crystal, in VASP (2 atoms): 36 s on 16 vCPUs (AMD EPYC).", "PBEsol relaxations along the path, in VASP (2 atoms): 224 s on 16 vCPUs (Intel Xeon).", "RPBE relaxation of the crystal, in VASP (2 atoms): 24 s on 16 vCPUs (AMD EPYC).", "RPBE relaxations along the path, in VASP (2 atoms): 259 s on 16 vCPUs (Intel Xeon)."]}